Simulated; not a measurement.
{"series": "Core-level shifts of the host's atoms around a guest on a site of O next to a vacancy of O in wurtzite BeO", "what_changes": "the guest and the charge, and with them at times the shape or the kind of site", "about": "These values are gathered from the members' own records, and the series may have further members that aren't given here. A pair of members is compared in the methods that have both. The methods disagree on it if two put it in opposite orders, each by more than any stated margin, and it's otherwise too close to tell if one is within that margin. Signs are counted likewise. A percentage is null where the mean size is within the margin. Agreement between methods doesn't show that they're right.", "quantities": [{"quantity": "the Be 1s shift of the defect's own Be, or else of the one whose bonds it changes most, or if our count of bonds finds none, of the one within 5.5 Å that has the largest initial-state shift, against its own site in the perfect crystal (or, if it's on none, the mean of the sites), in eV", "methods_and_checks": ["Each is a ΔSCF shift in VASP, with a whole core hole, on r²SCAN's structure in a cell of 224 sites, and is positive for a higher binding energy. A small v is a vacancy. This method missed its lab check: r²SCAN's shifts of hosts' atoms were a mean 56% off those measured for the same bonds at surfaces, at interfaces and in films, mostly too large at charged defects and too small at neutral ones, and its shifts of guests were 89% off. That of Si–H in silicon had the wrong sign, and no metal's line was checked. For Be 1s, r²SCAN's initial-state shifts are rough, and so are its screening parts. The whole shifts aren't affected."], "members": [{"member": "F_O–v_O(+1)", "note": "The Be is on or near a site of its own, 1.4 Å from the nearest part of the defect, and has 2 O at 1.60 Å and 1 F at 2.09 Å.", "r²SCAN": 0.55, "HSE06": 0.67, "PBEsol": 0.71}, {"member": "F_O–v_O(-1)", "note": "The Be is on or near a site of its own, 1.1 Å from the nearest part of the defect, and has 2 O at 1.80 Å and 4 Be at 2.11 to 2.21 Å.", "r²SCAN": -3.27, "HSE06": -3.15, "PBEsol": -2.93}], "agreement": {"margin": 0.1, "all methods": {"on_each_member's_sign": {"agree": 2, "disagree": 0}, "on_each_pair's_order": {"agree": 1, "disagree": 0}}, "HSE06 against r²SCAN": {"on_each_member's_sign": {"agree": 2, "disagree": 0}, "on_each_pair's_order": {"agree": 1, "disagree": 0}, "mean_difference": 0.12, "mean_absolute_difference_as_percent_of_the_mean_size": 6.3, "mean_absolute_difference_in_changes_between_members_as_percent_of_their_mean_size": 0.0}, "PBEsol against r²SCAN": {"on_each_member's_sign": {"agree": 2, "disagree": 0}, "on_each_pair's_order": {"agree": 1, "disagree": 0}, "mean_difference": 0.25, "mean_absolute_difference_as_percent_of_the_mean_size": 13.1, "mean_absolute_difference_in_changes_between_members_as_percent_of_their_mean_size": 4.7}}}, {"quantity": "the O 1s shift of any O that is bonded to H, or else of the defect's own O, or else of the one whose bonds it changes most, or if our count of bonds finds none, of the one within 5.5 Å that has the largest initial-state shift, against its own site in the perfect crystal (or, if it's on none, the mean of the sites), in eV", "methods_and_checks": ["Each is a ΔSCF shift in VASP, with a whole core hole, on r²SCAN's structure in a cell of 224 sites, and is positive for a higher binding energy. A small v is a vacancy. This method missed its lab check: r²SCAN's shifts of hosts' atoms were a mean 56% off those measured for the same bonds at surfaces, at interfaces and in films, mostly too large at charged defects and too small at neutral ones, and its shifts of guests were 89% off. That of Si–H in silicon had the wrong sign, and no metal's line was checked."], "members": [{"member": "F_O–v_O(+1)", "note": "The O is on or near a site of its own, 2.7 Å from the nearest part of the defect, and has 4 Be at 1.59 to 1.67 Å. It was chosen for its initial-state shift.", "r²SCAN": 0.69, "HSE06": 0.69, "PBEsol": 0.67}, {"member": "F_O–v_O(-1)", "note": "The O is on or near a site of its own, 2.6 Å from the nearest part of the defect, and has 3 Be at 1.57 to 1.58 Å.", "r²SCAN": -1.7, "HSE06": -1.73, "PBEsol": -1.67}], "agreement": {"margin": 0.1, "all methods": {"on_each_member's_sign": {"agree": 2, "disagree": 0}, "on_each_pair's_order": {"agree": 1, "disagree": 0}}, "HSE06 against r²SCAN": {"on_each_member's_sign": {"agree": 2, "disagree": 0}, "on_each_pair's_order": {"agree": 1, "disagree": 0}, "mean_difference": -0.015, "mean_absolute_difference_as_percent_of_the_mean_size": 1.3, "mean_absolute_difference_in_changes_between_members_as_percent_of_their_mean_size": 1.3}, "PBEsol against r²SCAN": {"on_each_member's_sign": {"agree": 2, "disagree": 0}, "on_each_pair's_order": {"agree": 1, "disagree": 0}, "mean_difference": 0.005, "mean_absolute_difference_as_percent_of_the_mean_size": 2.1, "mean_absolute_difference_in_changes_between_members_as_percent_of_their_mean_size": 2.1}}}]}